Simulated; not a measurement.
{"formula": "Pb4CmF11", "space_group": "R3m", "property": "orbital make-up of the electronic states", "method": {"name": "r²SCAN, with Löwdin's projections of the states", "program": "our DFT code", "known_error": "In our tests on 61 crystals, our DFT code and VASP agreed within 0.05 eV on a centre and 1 point on a share nine times in ten, but another choice of orbitals often changes a share by 10 to 60% of itself, and typically moves a centre by 0.1 eV, or by 0.3 for an early metal's d and 0.7 for a metal's p."}, "notes": ["Our DFT code projects the states on free atoms' orbitals, made orthogonal by Löwdin's method, and our own script averages over energy, so counts and shares are approximate.", "A shell's centre is the mean energy of the middle 80% of its filled states, over all its element's atoms, and its marks are the means around their 10% and 90% points. Its count includes its share of the bonds, so a formally empty shell has one too.", "What a shell has below the lowest energy that is counted, as in the 2s bands of N, O and F, is left out, so its count can be short.", "Energies are from the valence-band top, and states are counted down to −12 eV, or −17 for Pb 6s. A shell may have gaps between its marks, so its centre is a mean and needn't be a level. Weight in a distant band can pull a mark far out, and the centre too.", "In reality the 5f states of Cm are much changed by spin–orbit coupling and by correlation, which are left out, so their figures are only a rough guide.", "The shares of the highest filled and the lowest empty state are means over any states that are degenerate with them. Those within 0.3 eV can differ, since a flatter band nearby can outweigh that state.", "The rest of the states lies in shells that aren't named, such as most elements' outer s, or in no orbital, as between the atoms. Most metals' empty p shells aren't projected on, so their neighbours' counts and shares take in part of that weight.", "The d shell of Cm is wide enough to take in part of the neighbours' states, so its weight in the filled states can be too high.", "These states are calculated without spin–orbit coupling, which would split Pb 6p.", "The remaining notes are on the crystal's structure and ground state.", "Nearly all the compounds of Cm from which the hull is built are copies of like elements' compounds, so a missing competing phase is likelier than usual.", "Without spin–orbit coupling, the gap in r²SCAN of a halide of Tl or Pb is typically about 10% too narrow.", "With spin–orbit coupling a gap in r²SCAN is usually too narrow, so it needn't be nearer the real one than the gap without.", "r²SCAN can choose the wrong magnetic order, or give one to a crystal that really has none."], "caution": "The crystal's structure or ground state is in some doubt; see the notes after the results.", "structure": {"cell": {"a": 4.12, "c": 51.777}, "sites": [["Pb", "3a", 0, 0, 0], ["Pb", "3a", 0, 0, 0.1981], ["Pb", "3a", 0, 0, 0.4002], ["Pb", "3a", 0, 0, 0.5994], ["Cm", "3a", 0, 0, 0.7964], ["F", "3a", 0, 0, 0.0484], ["F", "3a", 0, 0, 0.1058], ["F", "3a", 0, 0, 0.1523], ["F", "3a", 0, 0, 0.2494], ["F", "3a", 0, 0, 0.3516], ["F", "3a", 0, 0, 0.4621], ["F", "3a", 0, 0, 0.5479], ["F", "3a", 0, 0, 0.6494], ["F", "3a", 0, 0, 0.7499], ["F", "3a", 0, 0, 0.844], ["F", "3a", 0, 0, 0.9499]], "relaxed_in": "r²SCAN", "starting_structure": "a guess, made by putting other elements into another crystal's structure, with its cell estimated from like compounds, by learned potentials and a fit to DFT's volumes"}, "values": {"filled_shells": {"Pb 6s": {"electrons_per_atom": 1.9, "centre_eV": -4.53, "lower_mark_eV": -6.7, "upper_mark_eV": -0.3}, "Pb 6p": {"electrons_per_atom": 0.7, "centre_eV": -3.58, "lower_mark_eV": -4.2, "upper_mark_eV": -2.5}, "Cm 6d": {"electrons_per_atom": 0.9, "centre_eV": -3.83, "lower_mark_eV": -5.1, "upper_mark_eV": -1.8}, "Cm 5f": {"electrons_per_atom": 7.1, "centre_eV": -0.47, "lower_mark_eV": -1.6, "upper_mark_eV": -0.1}, "F 2p": {"electrons_per_atom": 5.6, "centre_eV": -2.86, "lower_mark_eV": -4.5, "upper_mark_eV": -1.2}}, "shares_within_0.3_eV_of_the_valence_band_top_percent": {"Cm 5f": 47, "F 2p": 36, "Pb 6s": 15, "the rest": 1}, "shares_within_0.3_eV_of_the_conduction_band_bottom_percent": {"Cm 5f": 87, "Pb 6p": 10, "F 2p": 2, "the rest": 2}, "shares_of_the_highest_filled_state_percent": {"Cm 5f": 78, "F 2p": 21, "Cm 6d": 1}, "shares_of_the_lowest_empty_state_percent": {"Cm 5f": 50, "Pb 6p": 41, "F 2p": 2, "the rest": 6}, "other_spins_edge_below_the_valence_band_top_eV": 0.21, "other_spins_edge_above_the_conduction_band_bottom_eV": 0.04, "top_and_bottom_have_opposite_spins": true}, "ground_state": {"method": "r²SCAN", "program": "our DFT code", "energy_above_hull_meV_per_atom": 33, "magnetic_order": "ferromagnetic", "kind_of_order_is_decided_in_this_method": false}, "notes_on_the_results": {"notes": ["The remaining notes are on the crystal's structure and ground state.", "The crystal's relaxation began in space group Cm with 16 atoms in the primitive cell, and ended within 0.03 Å of the higher symmetry of space group R3m.", "The magnetic order is undecided, since the lowest states are too close to rank with confidence."]}, "run_times": {"this_property": ["Our DFT code, r²SCAN single point with density of states (16 atoms, 147 k-points, 1,024-point k-mesh for the density of states, spin-polarised): 4.0 min on 16 vCPUs (Intel Xeon)."]}}